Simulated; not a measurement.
{"material": "P4/nmm BaZrN₂(001) on I4/mmm SnF₄(001)", "family": "junctions of semiconductors and insulators", "design": {"substrate": "SnF4", "film": "BaZrN2", "fit": 1}, "method": "One abrupt interface between two stoichiometric slabs in vacuum, at 0 K, with the film strained to the substrate. Indices are on the axes of each space group's standard setting. Each crystal was relaxed beforehand in r²SCAN+rVV10 in VASP. The learned potential PET-MAD ranked its faces and endings, and with D3 chose the arrangement, and but for magnetic metals and some other magnets set the film's thinning and inner displacements and each slab's far face, which DFT holds as they are. r²SCAN+rVV10 in our DFT code (PAW, 480 eV, dipole correction) relaxed up to 6 Å on each side of the interface, and the same atoms of each slab alone, for up to three pairs of endings. The values are those of the pair with the highest work of separation less the cost of its two cuts, which is the potential's less what the bare slabs gain in DFT. Band edges are those of the unstrained bulk crystals in HSE06, plus any spin–orbit shift from r²SCAN in VASP, lined up by the atoms' potentials in each slab's middle, and followed to the interface along any field there.", "check_against_measurements": {"summary": "The valence offsets were compared with published measurements on 103 pairs, whatever face was measured, and the conduction offsets on 40, many of them derived from measured gaps. They were 0.91 and 0.93 eV off (root mean square). Half of the valence offsets were within 0.38 eV, but 19 missed by over 1 eV, and the worst by 3.9 eV. Sorted afterwards, those with a face that is said to be made neutral by a partly filled plane, or with a warning of a field, did no better than predicting no change, and those with a gap of over 6 eV were about 1.2 eV off. The work and the dipole are unchecked. About a fifth of the library was added after this comparison: most of its magnets, ordered alloys and semimetals, every crystal of over 24 atoms, and those with Pr, Nd or a noble gas.", "properties": {"valence offset": {"bar": "missed, with a mean error in a change of 0.92 eV, against a bar of 0.35 and 1.76 for predicting no change", "least_change_taken_as_resolved": "0.95 eV"}, "conduction offset": {"bar": "missed, with a mean error in a change of 0.70 eV, against a bar of 0.35 and 1.42 for predicting no change", "least_change_taken_as_resolved": "0.95 eV"}}}, "known_limit": "Our DFT code often warns that a k-mesh, which is shifted off Γ, lacks the crystal's symmetry. For 107 bulk crystals with that warning, the HSE06 gaps were within 0.1 eV of VASP's. Its effect on the slabs is untested.", "warnings": ["Nothing tests how far the two crystals would react in time, or whether this interface could be grown. Other faces, endings or oxygen contents can give very different values."], "caution": "Some of these results are doubtful; see the notes after them.", "substrate": {"formula": "SnF4", "space_group": "I4/mmm", "lattice_lengths_A": [4.065, 4.065, 7.606], "face": "(001)", "cells_in_the_ending": 1, "outer_planes_before_relaxing": "F, SnF₂ at 1.9 Å", "on_the_relaxed_bare_face": "each element's outermost atom lies at a depth of 0.0 Å for F and 1.9 Å for Sn", "hse06_gap_eV": 5.54, "r2scan_rvv10_gap_without_spin_orbit_coupling_eV": 4.07, "spin_orbit_coupling_included": true, "bare_ionisation_energy_eV": 12.51, "bare_electron_affinity_eV": 6.96}, "film": {"formula": "BaZrN2", "space_group": "P4/nmm", "lattice_lengths_A": [4.163, 4.163, 8.362], "face": "(001)", "cells_in_the_ending": 1, "outer_planes_before_relaxing": "BaN, Zr at 2.2 Å, N₂ at 2.9 Å", "on_the_relaxed_bare_face": "each element's outermost atom lies at a depth of 0.0 Å for Ba, 0.3 Å for N and 2.3 Å for Zr", "note": "The lattice lengths are the unstrained crystal's, and the bare levels the strained film's.", "hse06_gap_eV": 1.98, "r2scan_rvv10_gap_without_spin_orbit_coupling_eV": 1.43, "spin_orbit_coupling_included": true, "bare_ionisation_energy_eV": 2.39, "bare_electron_affinity_eV": 0.41}, "fit": "1 cell of BaZrN₂(001) on 1 of SnF₄(001), with [010] along [100], in 16.5 Å² and 49 atoms; the film is strained by −2.4% and −2.4% in the plane and +2.9% along its normal", "values": {"valence_offset_eV": 5.2, "conduction_offset_eV": 1.64, "work_of_separation_J_per_m2": 0.95, "shortest_distance_across_A": 2.79, "interface_dipole_eV": -4.92, "alignment": "staggered (type II), with the lower conduction edge in SnF₄ and the higher valence edge in BaZrN₂"}, "standard_errors": {"valence_offset_eV": 0.2, "conduction_offset_eV": 0.2, "interface_dipole_eV": 0.2}, "definitions": {"valence_offset_eV": "The film's valence edge less the substrate's.", "conduction_offset_eV": "The film's conduction edge less the substrate's.", "work_of_separation_J_per_m2": "The energy to part the interface into two relaxed slabs, with the film still strained.", "shortest_distance_across_A": "The shortest distance between an atom of the substrate and one of the film.", "interface_dipole_eV": "How far joining raises the film's levels against the substrate's, from where a common vacuum level puts them.", "standard_errors": "Rough allowances for tied endings, a field in a slab, charge in r²SCAN's bands or a semimetal's gap on the k-mesh. They aren't statistical, and leave out the method's own error."}, "search": ["the learned potential PET-MAD, with D3's dispersion, relaxed 32 placings, and has a work of separation of 1.43 J/m² for this one", "SnF₄ ends, before relaxing and in one cell of its face, in F, SnF₂ at 1.9 Å", "BaZrN₂ ends, before relaxing and in one cell of its face, in BaN, Zr at 2.2 Å, N₂ at 2.9 Å"], "other_endings": [], "bonding": "shortest distance across 2.79 Å (Ba–F, the film's atom first); contacts within 1.17 times their covalent radii and 0.7 Å of both atoms' shortest: Ba–F 12.1 per nm² at 2.79 Å", "structure": {"cell_A": [[4.065, 0.0, 0.0], [0.0, 4.065, 0.0], [0.0, 0.0, 60.48]], "symbols": "F Sn F F F F Sn F F F F Sn F F F F Sn F F F F Sn F F F Ba N Zr N N Zr N Ba Ba N Zr N N Zr N Ba Ba N Zr N N Zr N Ba", "substrate_atoms": 25, "positions_from_the_learned_potential_A": [[4.05, 0.0, 7.79], [4.06, 4.06, 9.66], [4.06, 2.03, 9.65], [2.03, 4.06, 9.65], [4.06, 0.0, 11.55], [2.03, 2.03, 11.69], [2.03, 2.03, 13.58], [2.03, 0.0, 13.58], [0.0, 2.03, 13.58], [2.03, 2.03, 15.48], [0.0, 0.0, 15.48], [0.0, 0.0, 17.38], [0.0, 2.03, 17.38], [2.03, 0.0, 17.38], [4.06, 4.06, 19.28], [2.03, 2.03, 19.28], [2.03, 2.03, 21.18], [2.03, 0.0, 21.18], [0.0, 2.03, 21.18], [2.03, 2.03, 23.11], [4.06, 0.0, 23.03], [4.05, 0.02, 24.92], [0.0, 2.05, 25.16], [2.02, 0.01, 25.21], [4.05, 0.02, 26.92], [3.98, 2.02, 52.69], [1.94, 4.05, 52.26], [1.94, 4.05, 50.27], [1.95, 2.02, 49.49], [3.98, 4.05, 49.49], [3.98, 2.02, 48.74], [3.98, 2.02, 46.73], [1.95, 4.05, 46.49], [3.98, 2.02, 43.93], [1.94, 4.05, 43.69], [1.95, 4.05, 41.68], [1.95, 2.02, 40.9], [3.98, 4.05, 40.91], [3.98, 2.02, 40.13], [3.98, 2.02, 38.13], [1.95, 4.05, 37.89], [3.98, 2.02, 35.32], [1.94, 4.05, 35.08], [1.95, 4.05, 33.06], [1.95, 2.02, 32.36], [3.98, 4.05, 32.36], [3.98, 2.02, 31.53], [3.96, 2.02, 29.59], [1.99, 4.04, 28.87]], "relaxed_positions_A": [[4.05, 0.0, 7.79], [4.06, 4.06, 9.66], [4.06, 2.03, 9.65], [2.03, 4.06, 9.65], [4.06, 0.0, 11.55], [2.03, 2.03, 11.69], [2.03, 2.03, 13.58], [2.03, 0.0, 13.58], [0.0, 2.03, 13.58], [2.03, 2.03, 15.48], [0.0, 0.0, 15.48], [0.0, 0.0, 17.38], [0.0, 2.03, 17.38], [2.03, 0.0, 17.38], [4.06, 4.06, 19.28], [2.03, 2.03, 19.28], [2.03, 2.03, 21.18], [2.03, 0.0, 21.18], [0.0, 2.03, 21.18], [2.03, 2.03, 23.1], [4.06, 0.0, 23.0], [4.05, 0.0, 24.91], [-0.01, 2.03, 25.13], [2.02, 0.0, 25.2], [4.04, 0.0, 26.93], [3.99, 2.02, 52.7], [1.95, 4.05, 52.27], [1.96, 4.05, 50.28], [1.96, 2.02, 49.5], [3.99, 4.05, 49.51], [3.99, 2.02, 48.75], [3.99, 2.02, 46.74], [1.96, 4.06, 46.51], [3.99, 2.03, 43.94], [1.96, 4.06, 43.7], [1.96, 4.06, 41.69], [1.96, 2.02, 40.91], [3.99, 4.06, 40.92], [3.99, 2.02, 40.14], [3.99, 2.02, 38.14], [1.96, 4.06, 37.9], [3.99, 2.03, 35.33], [1.96, 4.06, 35.09], [1.96, 4.06, 33.07], [1.96, 2.03, 32.34], [3.99, 4.06, 32.34], [3.99, 2.03, 31.51], [3.97, 2.03, 29.54], [2.01, 4.06, 28.84]], "largest_force_eV_per_A": 0.03}, "notes_on_the_results": {"warnings": ["The slab of SnF₄ carries a field, by which its levels are put 0.12 eV lower at the interface than in its middle. The values are less sure for that.", "Alone, the slab of BaZrN₂ has states deep in its gap, as a face that isn't fully reconstructed does. Its bare levels, the dipole and the work may therefore be far from a real surface's, and so may the line-up where the crystals hardly bond.", "In r²SCAN's narrower gaps the two crystals' bands overlap, so charge that passes between them may make the offsets too small."]}, "run_times": ["structure search with the learned potential PET-MAD and D3 (49 atoms): 101 s on 16 vCPUs (AMD EPYC).", "r²SCAN+rVV10 potentials and edges of a bulk crystal in our DFT code, 2 runs (5 to 8 atoms): 4 to 5 s each on 16 vCPUs (AMD EPYC).", "HSE06 band edges of a bulk crystal in our DFT code, 2 runs (5 to 8 atoms): 6 to 23 s each on 16 vCPUs (AMD EPYC).", "r²SCAN+rVV10 relaxation of a slab in our DFT code, 3 runs (24 to 49 atoms): 21 to 250 s each on 16 vCPUs (AMD EPYC, Intel Xeon).", "r²SCAN+rVV10 single point of a slab in our DFT code, 3 runs (24 to 49 atoms): 11 to 98 s each on 16 vCPUs (AMD EPYC, Intel Xeon)."]}